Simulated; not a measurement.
{"formula": "Ba3Ga10GeO20", "space_group": "C2/m", "property": "orbital make-up of the electronic states", "method": {"name": "r²SCAN, with Löwdin's projections of the states", "program": "our DFT code", "known_error": "In our tests on 61 crystals, our DFT code and VASP agreed within 0.05 eV on a centre and 1 point on a share nine times in ten, but another choice of orbitals often changes a share by 10 to 60% of itself, and typically moves a centre by 0.1 eV, or by 0.3 for an early metal's d and 0.7 for a metal's p."}, "notes": ["Our DFT code projects the states on free atoms' orbitals, made orthogonal by Löwdin's method, and our own script averages over energy, so counts and shares are approximate.", "A shell's centre is the mean energy of the middle 80% of its filled states, over all its element's atoms, and its marks are the means around their 10% and 90% points. Its count includes its share of the bonds, so a formally empty shell has one too.", "What a shell has below the lowest energy that is counted, as in the 2s bands of N, O and F, is left out, so its count can be short.", "Energies are from the valence-band top, and states are counted down to −12 eV, or −17 for Ba 5p, Ga 4s and Ge 4s. A shell may have gaps between its marks, so its centre is a mean and needn't be a level. Weight in a distant band can pull a mark far out, and the centre too.", "The shares of the highest filled and the lowest empty state are means over any states that are degenerate with them. Those within 0.3 eV can differ, since a flatter band nearby can outweigh that state.", "The empty d shell of Ba is projected on for the shares, and not for the counts.", "The d shell of Ba is wide enough to take in part of the neighbours' states, so its weight in the filled states can be too high.", "These states are calculated without spin–orbit coupling, which would split Ba 5p.", "The remaining notes are on the crystal's structure and ground state.", "The gap in r²SCAN is typically 20 to 30% too narrow, by our tests."], "caution": "Some of these results are doubtful; see the notes after them.", "structure": {"cell": {"a": 15.949, "b": 11.693, "c": 5.088, "beta": 107.54}, "sites": [["Ba", "2a", 0, 0, 0], ["Ba", "4i", 0.281, 0, 0.2581], ["Ga", "4h", 0, 0.367, 0.5], ["Ga", "8j", 0.1371, 0.289, 0.1662], ["Ga", "8j", 0.1458, 0.1382, 0.6607], ["Ge", "2b", 0, 0.5, 0], ["O", "4i", 0.098, 0, 0.5259], ["O", "4i", 0.4375, 0, 0.625], ["O", "8j", 0.0696, 0.3851, 0.8954], ["O", "8j", 0.0843, 0.2567, 0.4394], ["O", "8j", 0.1408, 0.1473, 0.0165], ["O", "8j", 0.2388, 0.3653, 0.3264]], "relaxed_in": "r²SCAN", "starting_structure": "a guess, made by putting other elements into another crystal's structure, and relaxing or resizing it with learned potentials"}, "values": {"filled_shells": {"Ba 5p": {"electrons_per_atom": 5.9, "centre_eV": -10.11, "lower_mark_eV": -10.2, "upper_mark_eV": -9.2}, "Ga 4s": {"electrons_per_atom": 0.5, "centre_eV": -5.37, "lower_mark_eV": -7.1, "upper_mark_eV": -3.3}, "Ga 4p": {"electrons_per_atom": 0.8, "centre_eV": -3.1, "lower_mark_eV": -5.6, "upper_mark_eV": -1.4}, "Ge 4s": {"electrons_per_atom": 0.6, "centre_eV": -7.04, "lower_mark_eV": -7.8, "upper_mark_eV": -5.3}, "Ge 4p": {"electrons_per_atom": 0.9, "centre_eV": -3.96, "lower_mark_eV": -5.3, "upper_mark_eV": -2.1}, "O 2p": {"electrons_per_atom": 5.0, "centre_eV": -1.96, "lower_mark_eV": -5.1, "upper_mark_eV": -0.4}}, "shares_within_0.3_eV_of_the_valence_band_top_percent": {"O 2p": 96, "Ga 4p": 1, "Ba 5d": 1, "the rest": 3}, "shares_within_0.3_eV_of_the_conduction_band_bottom_percent": {"Ga 4s": 30, "O 2p": 9, "Ga 4p": 2, "Ge 4s": 2, "Ba 5d": 1, "the rest": 56}, "shares_of_the_highest_filled_state_percent": {"O 2p": 97, "the rest": 2}, "shares_of_the_lowest_empty_state_percent": {"Ga 4s": 30, "O 2p": 6, "Ge 4s": 2, "Ga 4p": 1, "Ba 5d": 1, "the rest": 60}}, "ground_state": {"method": "r²SCAN", "program": "our DFT code", "energy_above_hull_meV_per_atom": 0, "magnetic_order": "none"}, "notes_on_the_results": {"notes": ["The highest energy at which Ba 5p holds most of the states is −9.88 eV, and the next band begins 2.60 eV above that.", "The rest of the states lies in shells that aren't named, such as most elements' outer s, or in no orbital, as between the atoms. At the conduction-band bottom it is so large that the named shells are a poor description. Most metals' empty p shells aren't projected on, so their neighbours' counts and shares take in part of that weight."]}, "run_times": {"this_property": ["Our DFT code, r²SCAN single point with density of states, 2 runs (34 atoms, 45 k-points, 432-point k-mesh for the density of states): 1.7 min each on 16 vCPUs (AMD EPYC).", "Of these, the runs added for the analysis of the shells (methods run: r²SCAN) used 27 vCPU-minutes.", "Of these, the runs added for the analysis of the band edges (methods run: r²SCAN) used 28 vCPU-minutes.", "A calculation may also rest on runs that weren't added for it."]}}